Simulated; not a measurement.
{"reaction": "HN(CH3)2 + cyclo[OSiH2OSiH2] → CH3N(CH3)SiH2OSiH2OH", "site": "cyclo[OSiH2OSiH2] stands for a siloxane ring of two Si. The surface is silica.", "what": "Exchange, which opens the ring. It breaks H–N and Si–O, and makes H–O and Si–N.", "about": "In area-selective deposition, unwanted growth often starts at a few sites or flaws of the surface that should stay bare. This is one first reaction at such a site, of a precursor, a fragment of one, an inhibitor, a co-reactant or a by-product. The second reactant is a small molecule that stands for one site of a surface, and its other groups only cap the bonds that would go on into the solid. It's free in the gas, so it lacks the solid's stiffness, crowding and neighbouring sites, and a cap that bends round and binds can set a value or a trend. Each molecule is taken as a monomer, though some dimerise, as many of Al's do. The entropies and rates are those of two free molecules, so they don't give a chance of sticking to a surface. The reaction was listed by rule, so the same pair may react faster in another way, and its molecules may never have been made. A complex may be held by a cap, and needn't be the lowest. Formulas show which atoms were joined at the start, and no multiple bonds.", "method": {"program": "PySCF 2.15.1, in Gaussian basis sets with density fitting. Elements beyond Kr have scalar-relativistic core potentials, and lighter ones no relativity.", "search": "The learned potential OrbMol-v2 searched each molecule's shapes, conformers and spins. It sought the path from random guesses with the bonds half made, and by drawing the free molecules together, and followed each saddle down on both sides. Isomers of one complex are taken to interconvert freely.", "structures": "The lowest few forms of each molecule and the lowest path's saddles were relaxed in ωB97X-D3(BJ), in def2-TZVP with def2-SVP on C and H. So were that path's intermediates, and the reactants' complex and the deepest one where the potential binds them by over 34 kJ/mol, in one whole spin. That functional also gave the harmonic vibrations (by finite differences), the dipoles, the Mayer bond orders and the Hirshfeld charges, whose free atoms are spherical, spin-restricted Hartree–Fock ones.", "energies": "Single points on those structures in def2-TZVPD, with no counterpoise correction. ωB97M-V is the main method, and each molecule has the spin that is lowest in it. Open shells are unrestricted, and so is a singlet saddle, pair's complex or molecule with a partly filled d shell, where ωB97X-D3(BJ) finds that lower. Those states were tested for stability only in that functional, from which the others start. The d⁰ molecules of Cr, Ru and Os were tested too, unless a doubt says otherwise, but are taken as open shells only where all four functionals prefer that by 8 kJ/mol or more, since exact exchange favours it. Other singlet molecules are restricted and untested. r²SCAN has no exact exchange, and usually puts barriers too low. Spin–orbit coupling is left out, but for the levels of free O, OH and halogen atoms, which are from separate first-order PBE0 runs in our DFT code.", "CCSD(T)": "On restricted Hartree–Fock orbitals with a frozen core, in def2-TZVPP, plus MP2's change on going to def2-QZVPP. It isn't extrapolated to a complete basis. Transition metals' outer s and p shells, and the d shells of Ga to Br and In to I, are correlated in these valence bases with no counterpoise correction, which overbinds their saddles and complexes (by up to 26 kJ/mol, or 39%, in a few tests in MP2).", "thermal_terms": "Ideal gases at 1 bar, of rigid rotors with unscaled harmonic vibrations, each in one conformer. The entropy of modes under about 100 cm⁻¹ is damped by Grimme's formula. All the methods share these terms.", "rates": "Transition-state theory from the free reactants over each saddle, with Eckart's tunnelling. That is in series with their meeting, as hard spheres 5 Å across, and with the products' parting, by detailed balance with such a meeting (or for a single product, with its falling apart at kT/h). They're forward rates, in the limit of high pressure, with any complex in a steady state. An error of 10 kJ/mol changes one eightfold at 300 °C. The shared entropies' error can be tenfold too, and isn't in the spread."}, "known_errors": ["Against measurements on small molecules, ωB97M-V missed three of our five marks. Its reaction enthalpies are off by 7 kJ/mol on average (8%) in 27 cases with no transition metal, which passed, and by 20 (24%) in 14 with one, which missed. Its 16 rates of abstraction are off threefold on average, which passed. Its 12 other rates are off twentyfold, and their changes between like cases by 106%, which missed. The worst are its only two of transition metals: Ti(NMe2)4 with NH3 is ten million times too slow, for no known reason, and Fe(CO)4 with H2, which changes spin, 20,000 times too fast. Its 20 activation energies are off by 7 kJ/mol (42%), which missed. In that order CCSD(T), which lacks that Ti case, is off by 6%, 16%, elevenfold, eightfold and 21%. Four more cases have no calculated rate. Nearly all the rates are of silanes and germanes, and none is of Mo, W, Ru, Rh or Ir, nor of an exchange between centres, a silylation, an addition to an oxo or a transfer of O.", "In 47 random cases with a rate, most of them small, a separate search from other random starts gave one over ten times higher in 1 (2%), by 300,000 times, and over ten times lower in 2.", "DFT refines only the potential's lowest saddle for a stage, unless that fails. ", "No site's model was checked against a measurement on a surface. So a small difference between two sites may be chance."], "molecules": {"HN(CH3)2": {"spin": "singlet", "reacting_bonds": ["H–N 1.01 Å, order 0.98"], "dipole_D": 1.07, "symmetry_number": 1}, "cyclo[OSiH2OSiH2]": {"spin": "singlet", "reacting_bonds": ["Si–O 1.68 Å, order 1.06"], "charges_e": ["Si +0.50"], "dipole_D": 0.0, "symmetry_number": 4}, "CH3N(CH3)SiH2OSiH2OH": {"spin": "singlet", "reacting_bonds": ["H–O 0.96 Å, order 0.94", "Si–N 1.70 Å, order 1.19"], "charges_e": ["Si +0.43"], "dipole_D": 0.77, "symmetry_number": 1}}, "the_parted_bond_in_the_product": "H–N 4.39 Å, order 0.00", "reaction_enthalpy_at_298_K_kJ_mol": {"ωB97M-V": -88.8, "PW6B95-D3(BJ)": -82.3, "PBE0-D3(BJ)": -91.0, "r²SCAN-D4": -88.6, "CCSD(T)": -90.3, "range": "8.7 kJ/mol, 10% of their mean size", "signs": "agree"}, "of_which_zero_point_kJ_mol": 1.0, "reaction_entropy_at_298_K_J_mol_K": -125.6, "ωB97M-V_reaction_free_energy_at_1_bar_kJ_mol": {"100 °C": -40.8, "200 °C": -26.9, "300 °C": -13.1, "400 °C": 0.7}, "paths": [{"whole_spin": "singlet", "tries": 128, "path": "The lowest found. A lower one may exist.", "stages": [{"saddle_between": "the reactants' complex and the product, by descents on the potential, whose saddle is like this one", "imaginary_mode_cm-1": "188i", "enthalpy_over_the_free_reactants_at_298_K_kJ_mol": {"ωB97M-V": 3.9, "PW6B95-D3(BJ)": 8.9, "PBE0-D3(BJ)": -1.2, "r²SCAN-D4": -2.3, "CCSD(T)": 3.7, "range": "11.2 kJ/mol, of values near zero", "signs": "differ"}, "of_which_zero_point_kJ_mol": 6.1, "entropy_at_298_K_J_mol_K": -162.7, "parting": ["H–N 1.06 Å, order 0.82", "Si–O 2.39 Å, order 0.28"], "forming": ["H–O 1.64 Å, order 0.17", "Si–N 1.87 Å, order 0.76"], "charge_on_the_first_reactants_atoms_e": 0.4, "structure_Å": "C 0.00 0.00 0.00; H -1.01 -0.44 -0.04; H 0.64 -0.60 0.67; H 0.43 0.00 -1.01; N -0.10 1.38 0.50; H -0.69 1.47 1.37; C 1.22 2.03 0.71; H 1.82 1.43 1.40; H 1.74 2.12 -0.26; H 1.06 3.03 1.13; O -1.35 4.00 -0.04; Si -1.25 2.45 -0.52; H -0.43 2.48 -1.77; H -2.44 1.63 -0.80; O -2.01 2.36 1.74; Si -2.00 3.94 1.53; H -3.32 4.63 1.51; H -1.07 4.72 2.40"}], "lowest_complexes_found": [{"what": "the reactants' complex", "enthalpy_over_the_free_reactants_at_298_K_kJ_mol": {"ωB97M-V": -66.0, "PW6B95-D3(BJ)": -63.7, "PBE0-D3(BJ)": -68.0, "r²SCAN-D4": -68.1, "range": "4.4 kJ/mol, 7% of their mean size", "signs": "agree"}, "entropy_at_298_K_J_mol_K": -156.0, "parting": ["H–N 1.02 Å, order 0.95", "Si–O 1.71 Å, order 0.97"], "forming": ["H–O 2.53 Å, order 0.00", "Si–N 2.10 Å, order 0.48"], "charge_on_the_first_reactants_atoms_e": 0.31}]}], "rates": {"°C": [100, 200, 300, 400], "log10_rate_constant_cm3_per_molecule_and_s": {"ωB97M-V": [-15.5, -15.2, -15.0, -14.9], "PW6B95-D3(BJ)": [-16.2, -15.8, -15.5, -15.3], "PBE0-D3(BJ)": [-14.8, -14.7, -14.6, -14.5], "r²SCAN-D4": [-14.6, -14.6, -14.5, -14.4], "CCSD(T)": [-15.5, -15.2, -15.0, -14.9], "range": [1.6, 1.2, 1.0, 0.9]}, "ωB97M-V_log10_chance_per_collision": [-6.1, -5.9, -5.7, -5.6], "ωB97M-V_limited_at_300_°C_by": "a saddle", "ωB97M-V_tunnelling_factor_at_the_highest_saddle": [1.0, 1.0, 1.0, 1.0]}, "doubts": ["Some of these results are doubtful; see the notes after them."], "notes_on_the_results": {"doubts": ["Its highest saddle lies below the free reactants in electronic energy, where transition-state theory overstates the rate. No barrier was sought on the way into the complex before it."]}, "run_times": ["search over shapes, conformers and spins, with the learned potential OrbMol-v2, 3 runs (8 to 18 atoms): 16 to 109 s each on 4 vCPUs (AMD EPYC).", "ωB97X-D3(BJ) relaxations and vibrations, and single points in four functionals, in PySCF (10 atoms): 95 s on 4 vCPUs (AMD EPYC).", "ωB97X-D3(BJ) relaxations and vibrations, and single points in four functionals, in PySCF, 2 runs (8 to 18 atoms): 87 to 1,436 s each on 8 vCPUs (AMD EPYC).", "search for a reaction's path, with the learned potential OrbMol-v2, 2 runs (18 atoms): 388 to 483 s each on 16 vCPUs (AMD EPYC).", "ωB97X-D3(BJ) saddle search and vibrations, and single points in four functionals, in PySCF (18 atoms): 492 s on 8 vCPUs (AMD EPYC).", "ωB97X-D3(BJ) relaxation of a complex, its vibrations, and single points in four functionals, in PySCF (18 atoms): 943 s on 8 vCPUs (AMD EPYC).", "CCSD(T) in a triple-zeta basis, and MP2 in that and a quadruple-zeta one, in PySCF, 2 runs (18 atoms): 2,813 to 3,388 s each on 16 vCPUs (AMD EPYC).", "CCSD(T) in a triple-zeta basis, and MP2 in that and a quadruple-zeta one, in PySCF (10 atoms): 91 s on 4 vCPUs (AMD EPYC).", "CCSD(T) in a triple-zeta basis, and MP2 in that and a quadruple-zeta one, in PySCF (8 atoms): 163 s on 8 vCPUs (AMD EPYC)."]}